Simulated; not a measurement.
{"material": "P6/mmm TaB₂(10-11) on P3₁21 BaZnO₂(10-10)", "family": "metals on semiconductors and insulators", "design": {"substrate": "BaZnO2", "film": "TaB2", "fit": 1}, "method": "One abrupt interface between two stoichiometric slabs in vacuum, at 0 K, with the film strained to the substrate. Indices are on the axes of each space group's standard setting. Each crystal was relaxed beforehand in r²SCAN+rVV10 in VASP. The learned potential PET-MAD ranked its faces and endings, and with D3 chose the arrangement, and but for magnetic metals and some other magnets set the film's thinning and inner displacements and each slab's far face, which DFT holds as they are. r²SCAN+rVV10 in our DFT code (PAW, 480 eV, dipole correction) relaxed up to 6 Å on each side of the interface, and the same atoms of each slab alone, for up to three pairs of endings. The values are those of the pair with the highest work of separation less the cost of its two cuts, which is the potential's less what the bare slabs gain in DFT. Band edges are those of the unstrained bulk crystals in HSE06, plus any spin–orbit shift from r²SCAN in VASP, lined up by the atoms' potentials in each slab's middle, and followed to the interface along any field there.", "check_against_measurements": {"summary": "The barriers were compared with published measurements on 249 pairs, whatever face was measured and with a pair's two barriers related by its measured gap, and were 0.45 eV off for electrons and 0.53 for holes (root mean square), with the largest misses on wide gaps. Their differences between two substrates under one metal beat predicting none, though for electrons only narrowly without the gaps of over 5 eV, but those between two metals on one substrate didn't: they were 0.44 eV off against 0.38, though 70% of those measured at 0.2 eV or more had the right sign. The works were compared with those of 62 pairs, mostly from liquid drops on ceramics or glass and then raised by 28% (the median by which the solid metals' calculated surface energies exceed their liquids' measured surface tensions), and were 0.76 J/m² too high on average, most of all on nitrides, SiC and diamond, and their differences were worse than predicting none (1.04 against 0.54 J/m²). The dipole is unchecked. Where two metals' barriers were calculated to differ by 0.65 eV or more, the measured difference was typically a third of that, so a ranking of metals is the calculation's, and may not hold in real contacts. The 25 electron barriers that were calculated at 0.6 eV or less, with 1.5 eV or more for holes, were 0.5 eV too low on average. About a fifth of the library was added after this comparison: most of its magnets, ordered alloys and semimetals, every crystal of over 24 atoms, and those with Pr, Nd or a noble gas. Eleven electron barriers with those metals, seven of them Cr's, were then 0.77 eV off, or 0.43 without Cr on BN, which was 2.2 eV too low. Three more were stopped unfinished.", "properties": {"electron barrier": {"bar": "missed, with an error in a change of substrate of 0.63 eV, against a bar of 0.40 and 1.31 for predicting no change", "least_change_taken_as_resolved": "0.65 eV"}, "hole barrier": {"bar": "missed, with an error in a change of substrate of 0.80 eV, against a bar of 0.40 and 1.71 for predicting no change", "least_change_taken_as_resolved": "0.8 eV"}}, "failed": {"a barrier's change between two metals on one substrate": "an error of 0.44 eV, against a bar of 0.40 and 0.38 for predicting no change", "work of separation": "an error in a change of 1.04 J/m², against a bar of 0.45 and 0.54 for predicting no change"}}, "known_limit": "Against measurements of liquid metals on crystals with a gap, this method's works of separation did worse than predicting no change. They are those of ideal, clean faces, and can be many times the measured ones, above all on diamond, SiC and nitrides.", "warnings": ["Nothing tests how far the two crystals would react in time, or whether this interface could be grown. Other faces, endings or oxygen contents can give very different values."], "caution": "Some of these results are doubtful; see the notes after them.", "substrate": {"formula": "BaZnO2", "space_group": "P3_121", "lattice_lengths_A": [5.863, 5.863, 6.701], "face": "(10-10)", "cells_in_the_ending": 1, "outer_planes_before_relaxing": "ZnO, ZnO at 0.8 Å, BaO at 1.3 Å, O at 2.3 Å", "on_the_relaxed_bare_face": "each element's outermost atom lies at a depth of 0.0 Å for O, 0.3 Å for Zn and 1.1 Å for Ba", "hse06_gap_eV": 3.98, "r2scan_rvv10_gap_without_spin_orbit_coupling_eV": 2.82, "spin_orbit_coupling_included": true, "bare_ionisation_energy_eV": 6.23, "bare_electron_affinity_eV": 2.25}, "film": {"formula": "TaB2", "space_group": "P6/mmm", "lattice_lengths_A": [3.082, 3.082, 3.31], "face": "(10-11)", "cells_in_the_ending": 1, "outer_planes_before_relaxing": "B, Ta at 0.3 Å, B at 0.7 Å, B at 2.1 Å", "on_the_relaxed_bare_face": "each element's outermost atom lies at a depth of 0.0 Å for B and 0.4 Å for Ta", "note": "The lattice lengths are the unstrained crystal's, and the bare levels the strained film's.", "bare_work_function_eV": 4.48}, "fit": "6 cells of TaB₂(10-11) on 2 of BaZnO₂(10-10), with [1-543] along [1-21-3], in 78.6 Å² and 204 atoms; the film is strained by +1.8% and −1.8% in the plane and −0.1% along its normal", "values": {"electron_barrier_eV": 1.59, "hole_barrier_eV": 2.39, "work_of_separation_J_per_m2": 1.59, "shortest_distance_across_A": 1.43, "interface_dipole_eV": 0.64}, "standard_errors": {}, "definitions": {"electron_barrier_eV": "The substrate's conduction edge less the Fermi level.", "hole_barrier_eV": "The Fermi level less the substrate's valence edge.", "work_of_separation_J_per_m2": "The energy to part the interface into two relaxed slabs, with the film still strained.", "shortest_distance_across_A": "The shortest distance between an atom of the substrate and one of the film.", "interface_dipole_eV": "How far joining raises the film's levels against the substrate's, from where a common vacuum level puts them."}, "search": ["the learned potential PET-MAD, with D3's dispersion, relaxed 96 placings of 3 pairs of endings, and has a work of separation of 1.90 J/m² for this one", "BaZnO₂ ends, before relaxing and in one cell of its face, in ZnO, ZnO at 0.8 Å, BaO at 1.3 Å, O at 2.3 Å", "TaB₂ ends, before relaxing and in one cell of its face, in B, Ta at 0.3 Å, B at 0.7 Å, B at 2.1 Å"], "other_endings": ["in the same DFT with BaZnO₂ ending in O, BaZn at 0.6 Å, O at 1.3 Å, BaO at 2.3 Å, which ranks 0.14 J/m² behind: electron barrier 1.23 eV, hole barrier 2.75 eV, dipole +1.87 eV and work of separation 1.49 J/m², with a bare ionisation energy of 5.36 eV for BaZnO₂ and B–O nearest across (its joined cell's furthest atom, of O, moved 2.89 Å; less sure, for a rearranged joined cell and the start of a reaction or of mixing)", "in the same DFT with BaZnO₂ ending in BaO, O at 1.1 Å, BaZn at 1.8 Å, O at 2.4 Å, which ranks 0.86 J/m² behind: electron barrier 1.68 eV, hole barrier 2.30 eV, dipole +2.65 eV and work of separation 0.74 J/m², with a bare ionisation energy of 4.13 eV for BaZnO₂ and Ta–O nearest across (its joined cell's furthest atom, of Ba, moved 1.72 Å; less sure, for a rearranged joined cell)"], "bonding": "shortest distance across 1.43 Å (B–O, the film's atom first); contacts within 1.17 times their covalent radii and 0.7 Å of both atoms' shortest: B–O 1.3 per nm² at 1.43 Å, Ta–O 2.5 per nm² at 1.94–2.08 Å, B–Zn 3.8 per nm² at 2.20–2.36 Å, Ta–Zn 3.8 per nm² at 2.65–2.87 Å, B–Ba 3.8 per nm² at 3.04–3.28 Å", "structure": {"cell_A": [[5.863, 6.701, 0.0], [-5.863, 6.701, 0.0], [0.0, 0.0, 46.08]], "symbols": "Ba O O Ba Zn O O Ba Zn O O Zn Ba O O Ba Zn O O Ba Zn O O Zn Ba O O Ba Zn O O Ba Zn O O Zn Ba O O Ba Zn O O Ba Zn O O Zn Ba O O Ba Zn O O Ba Zn O O Zn Ba O O Ba Zn O O Ba Zn O O Zn Ba O O Ba Zn O O Ba Zn O O Zn Ba O O Ba Zn O O Ba Zn O O Zn B Ta B B Ta B B Ta B B Ta B B Ta B B Ta B B Ta B B Ta B B Ta B B Ta B B Ta B B Ta B B Ta B B Ta B B Ta B B Ta B B Ta B B Ta B B Ta B B Ta B B Ta B B Ta B B Ta B B Ta B B Ta B B Ta B B Ta B B Ta B B Ta B B Ta B B Ta B B Ta B B Ta B B Ta B B Ta B B Ta B", "substrate_atoms": 96, "positions_from_the_learned_potential_A": [[-4.89, 6.28, 6.89], [4.53, 6.71, 7.37], [2.1, 4.28, 7.88], [-2.12, 8.92, 8.52], [3.48, 5.58, 8.48], [-3.83, 7.03, 9.09], [-1.62, 11.46, 10.06], [1.03, 4.46, 10.27], [-4.68, 7.82, 10.61], [-0.52, 8.68, 10.64], [-3.42, 9.19, 11.41], [-1.71, 10.06, 11.47], [-1.92, 6.71, 11.83], [1.31, 6.44, 12.08], [-0.82, 10.89, 12.96], [0.9, 2.23, 13.59], [0.5, 5.58, 13.59], [-0.82, 6.98, 14.22], [1.33, 4.75, 15.1], [-1.92, 11.17, 15.34], [-1.72, 7.82, 15.69], [-3.44, 8.66, 15.73], [-0.51, 9.21, 16.52], [1.22, 3.35, 16.56], [-4.85, 6.7, 16.91], [4.26, 6.42, 17.15], [2.11, 4.19, 18.03], [-2.03, 8.93, 18.67], [3.43, 5.58, 18.67], [-3.75, 6.98, 19.3], [-1.6, 11.45, 20.18], [1.01, 4.47, 20.42], [-4.65, 7.82, 20.77], [-0.51, 8.66, 20.81], [-3.42, 9.22, 21.59], [-1.67, 10.01, 21.64], [-1.92, 6.73, 22.12], [1.34, 6.48, 22.28], [-0.58, 10.68, 23.07], [0.83, 2.1, 23.65], [0.55, 5.61, 23.74], [-0.76, 6.93, 24.65], [1.37, 4.46, 24.97], [-1.94, 11.02, 25.22], [-1.85, 7.56, 26.11], [-3.16, 8.73, 25.42], [0.16, 9.99, 26.81], [1.46, 3.2, 26.44], [0.97, 6.28, 6.89], [-1.33, 6.71, 7.37], [2.1, 10.98, 7.88], [3.74, 8.92, 8.52], [-2.38, 5.58, 8.48], [2.03, 7.03, 9.09], [-1.62, 4.76, 10.06], [1.03, 11.16, 10.27], [1.18, 7.82, 10.61], [-0.52, 1.98, 10.64], [2.44, 9.19, 11.41], [-1.71, 3.36, 11.47], [3.94, 6.71, 11.83], [-4.55, 6.44, 12.08], [-0.82, 4.19, 12.96], [0.9, 8.93, 13.59], [0.5, 12.29, 13.59], [5.04, 6.98, 14.22], [1.33, 11.45, 15.1], [-1.92, 4.47, 15.34], [4.15, 7.82, 15.69], [2.42, 8.66, 15.73], [-0.51, 2.51, 16.52], [1.22, 10.05, 16.56], [1.01, 6.7, 16.91], [-1.6, 6.42, 17.15], [2.11, 10.89, 18.03], [3.84, 8.93, 18.67], [-2.43, 5.58, 18.67], [2.11, 6.98, 19.3], [-1.6, 4.75, 20.18], [1.01, 11.17, 20.42], [1.22, 7.82, 20.77], [-0.51, 1.96, 20.81], [2.45, 9.16, 21.68], [-1.74, 3.38, 21.63], [3.94, 6.71, 21.94], [-4.58, 6.45, 22.16], [-0.8, 4.25, 23.04], [1.17, 8.85, 24.11], [0.56, 12.17, 23.62], [5.02, 6.67, 24.44], [-4.0, 4.78, 24.83], [-1.51, 4.41, 25.54], [4.59, 7.37, 26.12], [2.76, 8.01, 26.35], [-0.27, 2.29, 26.4], [-4.55, 5.46, 26.44], [0.41, 5.2, 39.19], [1.26, 7.4, 38.77], [2.1, 5.16, 38.94], [2.48, 4.14, 37.14], [0.39, 5.26, 36.78], [1.22, 3.04, 36.47], [1.62, 6.45, 35.08], [2.45, 4.23, 34.73], [0.35, 5.37, 34.39], [0.73, 4.34, 33.0], [1.57, 6.6, 32.65], [2.39, 4.38, 32.32], [-0.13, 6.69, 30.93], [0.68, 4.47, 30.59], [1.54, 6.74, 30.18], [1.91, 5.71, 28.65], [-0.21, 6.82, 28.62], [0.68, 4.59, 28.2], [0.41, 0.73, 39.19], [1.26, 2.94, 38.77], [-3.76, 7.39, 38.94], [-3.38, 6.38, 37.14], [0.39, 0.79, 36.78], [1.22, 11.97, 36.47], [1.62, 1.98, 35.08], [-3.41, 6.47, 34.73], [0.35, 0.9, 34.39], [-5.13, 6.58, 33.0], [1.55, 2.12, 32.66], [-3.48, 6.61, 32.32], [-0.16, 2.21, 30.92], [-5.2, 6.69, 30.58], [1.48, 2.22, 30.23], [-3.97, 7.92, 28.71], [-0.23, 2.35, 28.47], [-5.2, 6.77, 28.17], [3.34, 6.31, 39.19], [4.19, 8.52, 38.77], [5.04, 6.27, 38.94], [-0.45, 11.96, 37.14], [3.32, 6.37, 36.78], [-1.71, 10.86, 36.47], [4.55, 7.57, 35.08], [-0.48, 12.05, 34.73], [3.28, 6.48, 34.39], [3.66, 5.46, 33.0], [4.49, 7.71, 32.65], [-0.54, 12.2, 32.32], [2.79, 7.81, 30.88], [3.62, 5.58, 30.61], [4.43, 7.83, 30.17], [4.82, 6.79, 28.65], [2.68, 7.97, 28.25], [3.59, 5.63, 28.21], [-2.52, 8.55, 39.19], [-1.67, 10.75, 38.77], [-0.83, 8.51, 38.94], [-0.45, 7.5, 37.14], [-2.54, 8.61, 36.78], [-1.71, 6.39, 36.47], [-1.31, 9.8, 35.08], [-0.48, 7.59, 34.73], [-2.58, 8.72, 34.39], [-2.2, 7.69, 33.0], [-1.37, 9.95, 32.68], [-0.54, 7.73, 32.32], [2.77, 3.32, 30.97], [-2.25, 7.82, 30.62], [-1.41, 10.04, 30.3], [-1.07, 9.01, 28.87], [2.76, 3.47, 28.71], [-2.29, 7.94, 28.21], [-2.52, 4.08, 39.19], [-1.67, 6.29, 38.77], [-0.83, 4.04, 38.94], [-0.45, 3.03, 37.14], [-2.54, 4.14, 36.78], [4.15, 8.62, 36.47], [-1.31, 5.33, 35.08], [-0.48, 3.12, 34.73], [-2.58, 4.25, 34.39], [-2.2, 3.22, 33.0], [-1.36, 5.48, 32.67], [-0.54, 3.26, 32.31], [-3.07, 5.57, 30.96], [-2.24, 3.36, 30.6], [-1.38, 5.6, 30.26], [-1.02, 4.6, 28.66], [-3.09, 5.71, 28.68], [-2.31, 3.52, 28.29], [0.41, 9.66, 39.19], [1.26, 11.87, 38.77], [2.1, 9.62, 38.94], [2.48, 8.61, 37.14], [0.39, 9.72, 36.78], [1.22, 7.51, 36.47], [1.62, 10.92, 35.08], [2.45, 8.7, 34.73], [0.35, 9.84, 34.39], [0.73, 8.81, 33.0], [1.56, 11.06, 32.67], [2.4, 8.84, 32.31], [-0.15, 11.15, 30.95], [0.69, 8.94, 30.59], [1.51, 11.17, 30.26], [1.93, 10.16, 28.82], [-0.23, 11.23, 28.61], [0.52, 9.14, 27.92]], "relaxed_positions_A": [[-4.89, 6.28, 6.89], [4.53, 6.71, 7.37], [2.1, 4.28, 7.88], [-2.12, 8.92, 8.52], [3.48, 5.58, 8.48], [-3.83, 7.03, 9.09], [-1.62, 11.46, 10.06], [1.03, 4.46, 10.27], [-4.68, 7.82, 10.61], [-0.52, 8.68, 10.64], [-3.42, 9.19, 11.41], [-1.71, 10.06, 11.47], [-1.92, 6.71, 11.83], [1.31, 6.44, 12.08], [-0.82, 10.89, 12.96], [0.9, 2.23, 13.59], [0.5, 5.58, 13.59], [-0.82, 6.98, 14.22], [1.33, 4.75, 15.1], [-1.92, 11.17, 15.34], [-1.72, 7.82, 15.69], [-3.44, 8.66, 15.73], [-0.51, 9.21, 16.52], [1.22, 3.35, 16.56], [-4.85, 6.7, 16.91], [4.26, 6.42, 17.15], [2.11, 4.19, 18.03], [-2.03, 8.93, 18.67], [3.43, 5.58, 18.67], [-3.75, 6.98, 19.3], [-1.6, 11.45, 20.18], [1.01, 4.47, 20.42], [-4.65, 7.82, 20.77], [-0.51, 8.66, 20.81], [-3.42, 9.23, 21.56], [-1.68, 10.02, 21.63], [-1.89, 6.71, 22.09], [1.32, 6.48, 22.27], [-0.59, 10.71, 23.04], [0.9, 2.13, 23.63], [0.55, 5.61, 23.76], [-0.81, 6.89, 24.66], [1.44, 4.47, 24.93], [-1.89, 11.05, 25.22], [-1.88, 7.54, 26.12], [-3.11, 8.79, 25.44], [0.18, 9.97, 26.82], [1.47, 3.25, 26.42], [0.97, 6.28, 6.89], [-1.33, 6.71, 7.37], [2.1, 10.98, 7.88], [3.74, 8.92, 8.52], [-2.38, 5.58, 8.48], [2.03, 7.03, 9.09], [-1.62, 4.76, 10.06], [1.03, 11.16, 10.27], [1.18, 7.82, 10.61], [-0.52, 1.98, 10.64], [2.44, 9.19, 11.41], [-1.71, 3.36, 11.47], [3.94, 6.71, 11.83], [-4.55, 6.44, 12.08], [-0.82, 4.19, 12.96], [0.9, 8.93, 13.59], [0.5, 12.29, 13.59], [5.04, 6.98, 14.22], [1.33, 11.45, 15.1], [-1.92, 4.47, 15.34], [4.15, 7.82, 15.69], [2.42, 8.66, 15.73], [-0.51, 2.51, 16.52], [1.22, 10.05, 16.56], [1.01, 6.7, 16.91], [-1.6, 6.42, 17.15], [2.11, 10.89, 18.03], [3.84, 8.93, 18.67], [-2.43, 5.58, 18.67], [2.11, 6.98, 19.3], [-1.6, 4.75, 20.18], [1.01, 11.17, 20.42], [1.22, 7.82, 20.77], [-0.51, 1.96, 20.81], [2.44, 9.16, 21.7], [-1.75, 3.37, 21.63], [3.93, 6.72, 21.92], [-4.52, 6.45, 22.15], [-0.78, 4.23, 23.03], [1.1, 8.84, 24.12], [0.58, 12.2, 23.59], [5.02, 6.71, 24.37], [-4.07, 4.74, 24.85], [-1.59, 4.36, 25.48], [4.5, 7.54, 25.94], [2.72, 8.07, 26.35], [-0.24, 2.31, 26.4], [-4.51, 5.48, 26.47], [0.4, 5.21, 39.24], [1.25, 7.41, 38.82], [2.09, 5.17, 38.99], [2.47, 4.16, 37.19], [0.37, 5.27, 36.83], [1.21, 3.05, 36.51], [1.6, 6.46, 35.12], [2.43, 4.25, 34.78], [0.33, 5.38, 34.44], [0.72, 4.35, 33.05], [1.55, 6.6, 32.71], [2.38, 4.39, 32.35], [-0.14, 6.68, 30.96], [0.68, 4.46, 30.62], [1.53, 6.73, 30.21], [1.91, 5.71, 28.6], [-0.2, 6.81, 28.65], [0.67, 4.58, 28.2], [0.4, 0.74, 39.24], [1.25, 2.95, 38.82], [-3.77, 7.4, 38.99], [-3.4, 6.39, 37.19], [0.37, 0.8, 36.83], [1.21, 11.98, 36.51], [1.6, 1.99, 35.12], [-3.43, 6.48, 34.78], [0.33, 0.91, 34.44], [-5.15, 6.59, 33.05], [1.56, 2.12, 32.72], [-3.49, 6.61, 32.36], [-0.17, 2.21, 30.95], [-5.2, 6.68, 30.63], [1.48, 2.21, 30.26], [-3.98, 7.92, 28.7], [-0.24, 2.32, 28.48], [-5.19, 6.75, 28.19], [3.33, 6.33, 39.24], [4.18, 8.53, 38.82], [5.02, 6.28, 38.99], [-0.46, 11.97, 37.19], [3.3, 6.39, 36.83], [-1.73, 10.87, 36.51], [4.53, 7.58, 35.12], [-0.5, 12.06, 34.78], [3.26, 6.5, 34.44], [3.65, 5.47, 33.05], [4.49, 7.72, 32.71], [-0.55, 12.21, 32.36], [2.78, 7.8, 30.91], [3.62, 5.59, 30.65], [4.43, 7.83, 30.22], [4.82, 6.78, 28.58], [2.71, 7.94, 28.28], [3.58, 5.62, 28.22], [-2.54, 8.56, 39.24], [-1.69, 10.77, 38.82], [-0.84, 8.52, 38.99], [-0.46, 7.51, 37.19], [-2.56, 8.62, 36.83], [-1.73, 6.4, 36.51], [-1.33, 9.81, 35.12], [-0.5, 7.6, 34.78], [-2.6, 8.73, 34.44], [-2.22, 7.7, 33.05], [-1.38, 9.96, 32.72], [-0.54, 7.73, 32.35], [2.76, 3.33, 30.99], [-2.26, 7.82, 30.67], [-1.41, 10.05, 30.33], [-1.06, 9.0, 28.89], [2.74, 3.45, 28.73], [-2.29, 7.95, 28.25], [-2.54, 4.09, 39.24], [-1.69, 6.3, 38.82], [-0.84, 4.05, 38.99], [-0.46, 3.04, 37.19], [-2.56, 4.15, 36.83], [4.14, 8.63, 36.51], [-1.33, 5.34, 35.12], [-0.5, 3.13, 34.78], [-2.6, 4.26, 34.44], [-2.22, 3.24, 33.05], [-1.38, 5.47, 32.72], [-0.54, 3.27, 32.35], [-3.08, 5.57, 30.97], [-2.25, 3.33, 30.65], [-1.39, 5.58, 30.29], [-1.01, 4.58, 28.66], [-3.09, 5.7, 28.7], [-2.29, 3.49, 28.31], [0.4, 9.68, 39.24], [1.25, 11.88, 38.82], [2.09, 9.63, 38.99], [2.47, 8.62, 37.19], [0.37, 9.74, 36.83], [1.21, 7.52, 36.51], [1.6, 10.93, 35.12], [2.43, 8.71, 34.78], [0.33, 9.85, 34.44], [0.72, 8.82, 33.05], [1.55, 11.07, 32.71], [2.39, 8.84, 32.35], [-0.15, 11.14, 30.98], [0.68, 8.93, 30.66], [1.51, 11.16, 30.28], [1.93, 10.14, 28.82], [-0.23, 11.23, 28.67], [0.54, 9.14, 27.92]], "largest_force_eV_per_A": 0.034}, "notes_on_the_results": {"warnings": ["The joined cell has rearranged, moving an atom of Zn in BaZnO₂ by 2.2 Å, and another search could end elsewhere.", "The crystals have begun to react or mix, and the values include that. These atoms have lost at least half of their shortest bonds to their own crystal, and are bonded to the other: 1 O of BaZnO₂ (from Zn to B), 1 O of BaZnO₂ (from Zn to Ta) and 1 Zn of BaZnO₂ (from O to B)."]}, "run_times": ["structure search with the learned potential PET-MAD and D3 (204 atoms): 624 s on 16 vCPUs (AMD EPYC).", "r²SCAN+rVV10 potentials and edges of a bulk crystal in our DFT code (12 atoms): 10 s on 16 vCPUs (Intel Xeon).", "HSE06 band edges of a bulk crystal in our DFT code (12 atoms): 13 s on 16 vCPUs (AMD EPYC).", "r²SCAN+rVV10 relaxation of a slab in our DFT code, 7 runs (96 to 204 atoms): 75 to 716 s each on 16 vCPUs (Intel Xeon).", "r²SCAN+rVV10 single point of a slab in our DFT code, 3 runs (204 atoms): 183 to 402 s each on 60 vCPUs (AMD EPYC).", "r²SCAN+rVV10 single point of a slab in our DFT code, 4 runs (96 to 108 atoms): 100 to 190 s each on 16 vCPUs (AMD EPYC, Intel Xeon)."]}